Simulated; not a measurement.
{"material": "F-43m VFeSb(110) on F-43m LiAlGe(110)", "family": "junctions of semiconductors and insulators", "design": {"substrate": "LiAlGe", "film": "VFeSb", "fit": 1}, "method": "One abrupt interface between two stoichiometric slabs in vacuum, at 0 K, with the film strained to the substrate. Indices are on the axes of each space group's standard setting. Each crystal was relaxed beforehand in r²SCAN+rVV10 in VASP. The learned potential PET-MAD ranked its faces and endings, and with D3 chose the arrangement, and but for magnetic metals and some other magnets set the film's thinning and inner displacements and each slab's far face, which DFT holds as they are. r²SCAN+rVV10 in our DFT code (PAW, 480 eV, dipole correction) relaxed up to 6 Å on each side of the interface, and the same atoms of each slab alone, for up to three pairs of endings. The values are those of the pair with the highest work of separation less the cost of its two cuts, which is the potential's less what the bare slabs gain in DFT. Band edges are those of the unstrained bulk crystals in HSE06, plus any spin–orbit shift from r²SCAN in VASP, lined up by the atoms' potentials in each slab's middle, and followed to the interface along any field there.", "check_against_measurements": {"summary": "The valence offsets were compared with published measurements on 103 pairs, whatever face was measured, and the conduction offsets on 40, many of them derived from measured gaps. They were 0.91 and 0.93 eV off (root mean square). Half of the valence offsets were within 0.38 eV, but 19 missed by over 1 eV, and the worst by 3.9 eV. Sorted afterwards, those with a face that is said to be made neutral by a partly filled plane, or with a warning of a field, did no better than predicting no change, and those with a gap of over 6 eV were about 1.2 eV off. The work and the dipole are unchecked. About a fifth of the library was added after this comparison: most of its magnets, ordered alloys and semimetals, every crystal of over 24 atoms, and those with Pr, Nd or a noble gas.", "properties": {"valence offset": {"bar": "missed, with a mean error in a change of 0.92 eV, against a bar of 0.35 and 1.76 for predicting no change", "least_change_taken_as_resolved": "0.95 eV"}, "conduction offset": {"bar": "missed, with a mean error in a change of 0.70 eV, against a bar of 0.35 and 1.42 for predicting no change", "least_change_taken_as_resolved": "0.95 eV"}}}, "known_limit": "Our DFT code often warns that a k-mesh, which is shifted off Γ, lacks the crystal's symmetry. For 107 bulk crystals with that warning, the HSE06 gaps were within 0.1 eV of VASP's. Its effect on the slabs is untested.", "warnings": ["Nothing tests how far the two crystals would react in time, or whether this interface could be grown. Other faces, endings or oxygen contents can give very different values."], "caution": "Some of these results are doubtful; see the notes after them.", "substrate": {"formula": "LiAlGe", "space_group": "F-43m", "lattice_lengths_A": [5.951, 5.951, 5.951], "face": "(110)", "cells_in_the_ending": 1, "outer_planes_before_relaxing": "LiAlGe, LiAlGe at 2.1 Å", "on_the_relaxed_bare_face": "each element's outermost atom lies at a depth of 0.0 Å for Li, 0.2 Å for Ge and 0.8 Å for Al", "hse06_gap_eV": 0.32, "r2scan_rvv10_gap_without_spin_orbit_coupling_eV": 0.25, "spin_orbit_coupling_included": true, "bare_ionisation_energy_eV": 3.9, "bare_electron_affinity_eV": 3.57}, "film": {"formula": "VFeSb", "space_group": "F-43m", "lattice_lengths_A": [5.738, 5.738, 5.738], "face": "(110)", "cells_in_the_ending": 1, "outer_planes_before_relaxing": "VFeSb, VFeSb at 2.0 Å", "on_the_relaxed_bare_face": "each element's outermost atom lies at a depth of 0.0 Å for Sb, 0.4 Å for V and 0.4 Å for Fe", "note": "The lattice lengths are the unstrained crystal's, and the bare levels the strained film's.", "hse06_gap_eV": 1.44, "r2scan_rvv10_gap_without_spin_orbit_coupling_eV": 0.6, "spin_orbit_coupling_included": true, "bare_ionisation_energy_eV": 4.92, "bare_electron_affinity_eV": 3.47}, "fit": "1 cell of VFeSb(110) on 1 of LiAlGe(110), with [1-10] along [1-10], in 25.0 Å² and 66 atoms; the film is strained by +3.7% and +3.7% in the plane and −3.5% along its normal", "values": {"valence_offset_eV": -0.59, "conduction_offset_eV": 0.53, "work_of_separation_J_per_m2": 2.74, "shortest_distance_across_A": 2.38, "interface_dipole_eV": 0.43, "alignment": "straddling (type I), with the lower conduction edge in LiAlGe and the higher valence edge in LiAlGe"}, "standard_errors": {}, "definitions": {"valence_offset_eV": "The film's valence edge less the substrate's.", "conduction_offset_eV": "The film's conduction edge less the substrate's.", "work_of_separation_J_per_m2": "The energy to part the interface into two relaxed slabs, with the film still strained.", "shortest_distance_across_A": "The shortest distance between an atom of the substrate and one of the film.", "interface_dipole_eV": "How far joining raises the film's levels against the substrate's, from where a common vacuum level puts them."}, "search": ["the learned potential PET-MAD, with D3's dispersion, relaxed 32 placings, and has a work of separation of 2.79 J/m² for this one", "LiAlGe ends, before relaxing and in one cell of its face, in LiAlGe, LiAlGe at 2.1 Å", "VFeSb ends, before relaxing and in one cell of its face, in VFeSb, VFeSb at 2.0 Å"], "other_endings": [], "bonding": "shortest distance across 2.38 Å (Fe–Al, the film's atom first); contacts within 1.17 times their covalent radii and 0.7 Å of both atoms' shortest: Fe–Al 4.0 per nm² at 2.38 Å, V–Ge 4.0 per nm² at 2.56 Å, Fe–Li 4.0 per nm² at 2.66 Å, Sb–Ge 4.0 per nm² at 2.80 Å, Sb–Li 8.0 per nm² at 2.88 Å, V–Al 8.0 per nm² at 2.91 Å", "structure": {"cell_A": [[4.208, 0.0, 0.0], [0.0, 5.951, 0.0], [0.0, 0.0, 57.6]], "symbols": "Li Al Ge Li Al Ge Li Al Ge Li Al Ge Li Al Ge Li Al Ge Li Al Ge Li Al Ge Li Al Ge Li Al Ge Li Al Ge V Fe Sb V Fe Sb V Fe Sb V Fe Sb V Fe Sb V Fe Sb V Fe Sb V Fe Sb V Fe Sb V Fe Sb V Fe Sb", "substrate_atoms": 33, "positions_from_the_learned_potential_A": [[4.21, 5.79, 7.22], [4.21, 2.59, 8.0], [2.1, 1.44, 7.44], [2.1, 3.01, 9.69], [2.1, 0.06, 9.59], [0.0, 4.51, 9.63], [0.0, 5.95, 11.75], [0.0, 2.97, 11.74], [2.1, 1.48, 11.77], [2.1, 2.98, 13.85], [2.1, 0.0, 13.85], [0.0, 4.46, 13.85], [0.0, 5.95, 15.96], [0.0, 2.98, 15.96], [2.1, 1.49, 15.96], [2.1, 2.98, 18.06], [2.1, 0.0, 18.06], [0.0, 4.46, 18.06], [0.0, 0.0, 20.17], [0.0, 2.98, 20.17], [2.1, 1.49, 20.17], [2.1, 2.98, 22.27], [2.1, 5.95, 22.27], [0.0, 4.46, 22.27], [0.0, 0.01, 24.36], [4.21, 2.98, 24.37], [2.1, 1.49, 24.37], [2.1, 3.0, 26.43], [2.1, 5.93, 26.44], [0.0, 4.45, 26.48], [0.0, 5.85, 28.66], [0.0, 3.04, 28.68], [2.11, 1.51, 28.49], [2.1, 2.83, 49.98], [0.0, 4.32, 49.96], [2.1, 5.81, 50.38], [0.0, 5.66, 48.34], [2.1, 1.35, 48.27], [4.21, 2.68, 48.14], [2.1, 2.72, 46.22], [4.2, 4.26, 46.2], [2.1, 5.68, 46.31], [4.21, 5.65, 44.32], [2.1, 1.26, 44.31], [4.21, 2.66, 44.31], [2.1, 2.67, 42.36], [4.21, 4.24, 42.36], [2.1, 5.64, 42.36], [4.21, 5.65, 40.4], [2.1, 1.26, 40.4], [4.21, 2.66, 40.4], [2.1, 2.67, 38.44], [4.21, 4.24, 38.44], [2.1, 5.64, 38.44], [4.21, 5.65, 36.49], [2.1, 1.26, 36.48], [4.21, 2.66, 36.49], [2.1, 2.68, 34.55], [4.2, 4.25, 34.57], [2.1, 5.64, 34.52], [4.21, 5.69, 32.58], [2.1, 1.29, 32.58], [4.21, 2.66, 32.62], [2.1, 2.86, 30.68], [4.2, 4.23, 30.75], [2.1, 5.68, 30.62]], "relaxed_positions_A": [[4.21, 5.79, 7.22], [4.21, 2.59, 8.0], [2.1, 1.44, 7.44], [2.1, 3.01, 9.69], [2.1, 0.06, 9.59], [0.0, 4.51, 9.63], [0.0, 5.95, 11.75], [0.0, 2.97, 11.74], [2.1, 1.48, 11.77], [2.1, 2.98, 13.85], [2.1, 0.0, 13.85], [0.0, 4.46, 13.85], [0.0, 5.95, 15.96], [0.0, 2.98, 15.96], [2.1, 1.49, 15.96], [2.1, 2.98, 18.06], [2.1, 0.0, 18.06], [0.0, 4.46, 18.06], [0.0, 0.0, 20.17], [0.0, 2.98, 20.17], [2.1, 1.49, 20.17], [2.1, 2.98, 22.27], [2.1, 5.95, 22.27], [0.0, 4.46, 22.27], [-0.0, -0.01, 24.39], [4.21, 2.98, 24.38], [2.1, 1.49, 24.38], [2.1, 2.99, 26.44], [2.1, 5.93, 26.47], [-0.0, 4.45, 26.51], [-0.0, 5.86, 28.69], [-0.0, 3.03, 28.72], [2.1, 1.52, 28.53], [2.1, 2.86, 50.03], [0.0, 4.35, 50.01], [2.1, 5.84, 50.43], [0.0, 5.69, 48.38], [2.1, 1.38, 48.32], [4.21, 2.72, 48.19], [2.1, 2.75, 46.27], [4.21, 4.29, 46.25], [2.1, 5.71, 46.36], [4.21, 5.68, 44.36], [2.1, 1.3, 44.36], [4.21, 2.69, 44.36], [2.1, 2.71, 42.41], [4.21, 4.27, 42.4], [2.1, 5.67, 42.4], [4.21, 5.68, 40.45], [2.1, 1.3, 40.45], [4.21, 2.69, 40.45], [2.1, 2.71, 38.49], [4.21, 4.27, 38.49], [2.1, 5.67, 38.49], [4.21, 5.68, 36.54], [2.1, 1.3, 36.53], [4.21, 2.69, 36.53], [2.1, 2.72, 34.59], [4.21, 4.27, 34.59], [2.1, 5.68, 34.57], [4.21, 5.7, 32.6], [2.1, 1.29, 32.59], [4.21, 2.66, 32.66], [2.1, 2.84, 30.71], [4.21, 4.21, 30.78], [2.1, 5.65, 30.65]], "largest_force_eV_per_A": 0.07}, "notes_on_the_results": {"warnings": ["Alone, the slab of VFeSb has states deep in its gap, as a face that isn't fully reconstructed does. Its bare levels, the dipole and the work may therefore be far from a real surface's, and so may the line-up where the crystals hardly bond."]}, "run_times": ["structure search with the learned potential PET-MAD and D3 (66 atoms): 168 s on 16 vCPUs (AMD EPYC).", "r²SCAN+rVV10 potentials and edges of a bulk crystal in our DFT code, 2 runs (3 atoms): 5 to 7 s each on 16 vCPUs (AMD EPYC, Intel Xeon).", "HSE06 band edges of a bulk crystal in our DFT code, 2 runs (3 atoms): 5 to 13 s each on 16 vCPUs (AMD EPYC).", "r²SCAN+rVV10 relaxation of a slab in our DFT code, 3 runs (33 to 66 atoms): 47 to 225 s each on 16 vCPUs (AMD EPYC).", "r²SCAN+rVV10 single point of a slab in our DFT code, 3 runs (33 to 66 atoms): 13 to 128 s each on 16 vCPUs (AMD EPYC)."]}